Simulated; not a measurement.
{"material": "P2₁3 RuSi(100) on C2/m CuNbO₃(110)", "family": "junctions of semiconductors and insulators", "design": {"substrate": "CuNbO3", "film": "RuSi", "fit": 1}, "method": "One abrupt interface between two stoichiometric slabs in vacuum, at 0 K, with the film strained to the substrate. Indices are on the axes of each space group's standard setting. Each crystal was relaxed beforehand in r²SCAN+rVV10 in VASP. The learned potential PET-MAD ranked its faces and endings, and with D3 chose the arrangement, and but for magnetic metals and some other magnets set the film's thinning and inner displacements and each slab's far face, which DFT holds as they are. r²SCAN+rVV10 in our DFT code (PAW, 480 eV, dipole correction) relaxed up to 6 Å on each side of the interface, and the same atoms of each slab alone, for up to three pairs of endings. The values are those of the pair with the highest work of separation less the cost of its two cuts, which is the potential's less what the bare slabs gain in DFT. Band edges are those of the unstrained bulk crystals in HSE06, plus any spin–orbit shift from r²SCAN in VASP, lined up by the atoms' potentials in each slab's middle, and followed to the interface along any field there.", "check_against_measurements": {"summary": "The valence offsets were compared with published measurements on 103 pairs, whatever face was measured, and the conduction offsets on 40, many of them derived from measured gaps. They were 0.91 and 0.93 eV off (root mean square). Half of the valence offsets were within 0.38 eV, but 19 missed by over 1 eV, and the worst by 3.9 eV. Sorted afterwards, those with a face that is said to be made neutral by a partly filled plane, or with a warning of a field, did no better than predicting no change, and those with a gap of over 6 eV were about 1.2 eV off. The work and the dipole are unchecked. About a fifth of the library was added after this comparison: most of its magnets, ordered alloys and semimetals, every crystal of over 24 atoms, and those with Pr, Nd or a noble gas.", "properties": {"valence offset": {"bar": "missed, with a mean error in a change of 0.92 eV, against a bar of 0.35 and 1.76 for predicting no change", "least_change_taken_as_resolved": "0.95 eV"}, "conduction offset": {"bar": "missed, with a mean error in a change of 0.70 eV, against a bar of 0.35 and 1.42 for predicting no change", "least_change_taken_as_resolved": "0.95 eV"}}}, "warnings": ["Nothing tests how far the two crystals would react in time, or whether this interface could be grown. Other faces, endings or oxygen contents can give very different values."], "caution": "Some of these results are doubtful; see the notes after them.", "substrate": {"formula": "CuNbO3", "space_group": "C2/m", "lattice_lengths_A": [9.458, 8.445, 6.685], "face": "(110)", "cells_in_the_ending": 1, "outer_planes_before_relaxing": "O, CuO at 0.5 Å, CuNbO at 0.9 Å, NbO at 1.2 Å", "on_the_relaxed_bare_face": "each element's outermost atom lies at a depth of 0.0 Å for O, 0.4 Å for Cu and 0.8 Å for Nb", "hse06_gap_eV": 2.24, "r2scan_rvv10_gap_without_spin_orbit_coupling_eV": 1.28, "spin_orbit_coupling_included": true, "bare_ionisation_energy_eV": 6.62, "bare_electron_affinity_eV": 4.38}, "film": {"formula": "RuSi", "space_group": "P2_13", "lattice_lengths_A": [4.701, 4.701, 4.701], "face": "(100)", "cells_in_the_ending": 1, "outer_planes_before_relaxing": "RuSi, RuSi at 1.1 Å, RuSi at 2.4 Å", "on_the_relaxed_bare_face": "each element's outermost atom lies at a depth of 0.0 Å for Ru and 0.1 Å for Si", "note": "The lattice lengths are the unstrained crystal's, and the bare levels the strained film's.", "hse06_gap_eV": 0.7, "r2scan_rvv10_gap_without_spin_orbit_coupling_eV": 0.3, "spin_orbit_coupling_included": true, "bare_ionisation_energy_eV": 4.9, "bare_electron_affinity_eV": 4.2}, "fit": "2 cells of RuSi(100) on 1 of CuNbO₃(110), with [01-1] along [1-10], in 42.4 Å² and 160 atoms; the film is strained by +0.8% and −5.0% in the plane and +3.0% along its normal", "values": {"valence_offset_eV": 1.39, "conduction_offset_eV": -0.15, "work_of_separation_J_per_m2": 1.76, "shortest_distance_across_A": 1.71, "interface_dipole_eV": -0.33, "alignment": "straddling (type I), with the lower conduction edge in RuSi and the higher valence edge in RuSi"}, "standard_errors": {}, "definitions": {"valence_offset_eV": "The film's valence edge less the substrate's.", "conduction_offset_eV": "The film's conduction edge less the substrate's.", "work_of_separation_J_per_m2": "The energy to part the interface into two relaxed slabs, with the film still strained.", "shortest_distance_across_A": "The shortest distance between an atom of the substrate and one of the film.", "interface_dipole_eV": "How far joining raises the film's levels against the substrate's, from where a common vacuum level puts them."}, "search": ["the learned potential PET-MAD, with D3's dispersion, relaxed 32 placings of 2 pairs of endings, and has a work of separation of 1.94 J/m² for this one", "CuNbO₃ ends, before relaxing and in one cell of its face, in O, CuO at 0.5 Å, CuNbO at 0.9 Å, NbO at 1.2 Å", "RuSi ends, before relaxing and in one cell of its face, in RuSi, RuSi at 1.1 Å, RuSi at 2.4 Å", "RuSi is chiral, and the search may have laid it in either hand"], "other_endings": ["in the same DFT with CuNbO₃ ending in O, O at 0.9 Å, CuNbO at 1.4 Å, NbO at 1.7 Å, which ranks 0.32 J/m² behind: valence offset +1.55 eV, conduction offset +0.00 eV, dipole −0.60 eV and work of separation 1.39 J/m², with a bare ionisation energy of 7.05 eV for CuNbO₃ and Si–O nearest across (its joined cell's furthest atom, of O, moved 0.51 Å; less sure, for next to no gap in the joined cell and states deep in a bare slab's gap)"], "bonding": "shortest distance across 1.71 Å (Si–O, the film's atom first); contacts within 1.17 times their covalent radii and 0.7 Å of both atoms' shortest: Si–O 2.4 per nm² at 1.71 Å, Ru–O 7.1 per nm² at 2.20–2.26 Å, Si–Cu 7.1 per nm² at 2.29–2.49 Å, Ru–Cu 9.4 per nm² at 2.56–2.77 Å, Ru–Nb 4.7 per nm² at 2.76–2.80 Å", "structure": {"cell_A": [[6.34, 0.0, 0.0], [0.178, 6.682, 0.0], [0.0, 0.0, 64.0]], "symbols": "O O Cu Nb O Cu Nb O O O O O O Nb Cu O Nb Cu O O O O Cu Nb O Cu Nb O O O O O O Nb Cu O Nb Cu O O O O Cu Nb O Cu Nb O O O O O O Nb Cu O Nb Cu O O O O Cu Nb O Cu Nb O O O O O O Nb Cu O Nb Cu O O Ru Si Si Ru Ru Si Si Ru Ru Si Si Ru Ru Si Si Ru Ru Si Si Ru Ru Si Si Ru Ru Si Si Ru Ru Si Si Ru Ru Si Si Ru Ru Si Si Ru Ru Si Si Ru Ru Si Si Ru Ru Si Si Ru Ru Si Si Ru Ru Si Si Ru Ru Si Si Ru Ru Si Si Ru Ru Si Si Ru Ru Si Si Ru Ru Si Si Ru", "substrate_atoms": 80, "positions_from_the_learned_potential_A": [[2.15, 4.81, 7.71], [4.49, 3.45, 8.15], [2.86, 6.42, 8.14], [2.48, 3.26, 8.6], [0.74, 2.47, 8.36], [5.19, 5.12, 8.25], [5.35, 1.79, 8.89], [3.36, 1.39, 8.55], [5.73, 0.06, 8.49], [2.53, 3.65, 10.4], [5.35, 2.05, 10.76], [1.98, 6.18, 11.72], [4.55, 4.63, 12.06], [2.53, 4.52, 12.15], [2.63, 0.95, 12.37], [0.78, 3.62, 12.44], [5.43, 2.86, 12.49], [5.24, 6.21, 12.77], [3.38, 2.52, 12.93], [5.88, 1.11, 13.34], [2.69, 4.68, 14.16], [5.2, 3.28, 14.56], [3.49, 6.26, 14.73], [3.15, 2.92, 15.02], [1.44, 2.17, 15.06], [5.91, 4.86, 15.15], [6.04, 1.32, 15.36], [4.01, 1.16, 15.43], [0.35, 6.34, 15.82], [3.31, 3.71, 16.7], [5.97, 2.22, 17.1], [2.77, 6.28, 17.98], [5.27, 4.78, 18.37], [3.24, 4.61, 18.44], [3.38, 1.07, 18.64], [1.5, 3.76, 18.73], [6.14, 3.01, 18.77], [5.97, 6.36, 19.06], [4.08, 2.65, 19.24], [0.25, 1.26, 19.63], [3.4, 4.83, 20.46], [5.91, 3.43, 20.85], [4.21, 6.41, 21.03], [3.86, 3.07, 21.32], [2.16, 2.32, 21.36], [0.28, 5.01, 21.45], [0.42, 1.47, 21.66], [4.72, 1.31, 21.72], [1.07, 6.48, 22.12], [4.03, 3.86, 23.0], [0.34, 2.37, 23.39], [3.48, 6.43, 24.27], [5.99, 4.93, 24.67], [3.95, 4.76, 24.74], [4.09, 1.22, 24.94], [2.22, 3.91, 25.03], [0.51, 3.16, 25.07], [0.34, 6.51, 25.36], [4.8, 2.8, 25.54], [0.97, 1.41, 25.93], [4.12, 4.98, 26.76], [0.27, 3.57, 27.17], [4.95, 6.55, 27.36], [4.56, 3.21, 27.61], [2.91, 2.38, 27.55], [0.98, 5.15, 27.74], [1.15, 1.55, 27.91], [5.48, 1.47, 28.05], [1.81, 6.59, 28.45], [4.44, 3.97, 29.35], [1.27, 2.6, 29.62], [4.06, 0.15, 30.42], [6.41, 4.95, 31.07], [4.43, 5.14, 30.9], [4.3, 0.86, 32.23], [2.66, 4.63, 31.59], [0.93, 3.22, 31.29], [1.23, 5.92, 32.47], [5.74, 2.28, 31.74], [2.2, 2.13, 32.4], [4.81, 2.67, 56.15], [3.56, 0.67, 56.29], [6.07, 0.8, 55.41], [1.78, 2.05, 55.37], [4.12, 1.06, 53.94], [2.04, 6.68, 53.87], [2.47, 2.7, 53.08], [3.58, 5.12, 52.92], [4.32, 2.67, 51.61], [3.42, 0.41, 51.47], [5.99, 1.01, 50.69], [1.82, 1.9, 50.49], [4.17, 1.06, 49.21], [1.99, 6.65, 49.05], [2.49, 2.72, 48.27], [3.58, 5.16, 48.07], [4.31, 2.66, 46.79], [3.41, 0.41, 46.63], [5.99, 1.01, 45.85], [1.82, 1.9, 45.65], [4.17, 1.06, 44.37], [1.99, 6.65, 44.21], [2.49, 2.72, 43.43], [3.58, 5.16, 43.23], [4.31, 2.66, 41.95], [3.41, 0.41, 41.79], [5.99, 1.01, 41.01], [1.82, 1.9, 40.81], [4.17, 1.06, 39.53], [1.99, 6.65, 39.37], [2.48, 2.72, 38.6], [3.58, 5.16, 38.41], [4.31, 2.68, 37.14], [3.43, 0.42, 37.0], [6.04, 1.02, 36.15], [1.84, 1.91, 35.99], [4.17, 1.11, 34.79], [2.03, 6.62, 34.6], [2.72, 2.81, 33.89], [3.59, 5.07, 33.52], [1.73, 6.02, 56.15], [0.48, 4.01, 56.29], [2.99, 4.14, 55.41], [5.04, 5.39, 55.37], [1.04, 4.4, 53.94], [5.12, 3.34, 53.87], [5.73, 6.04, 53.08], [0.33, 1.78, 52.92], [1.24, 6.01, 51.61], [0.34, 3.75, 51.47], [2.91, 4.35, 50.69], [5.08, 5.24, 50.49], [1.09, 4.4, 49.21], [5.07, 3.31, 49.05], [5.75, 6.06, 48.27], [0.32, 1.82, 48.07], [1.23, 6.0, 46.79], [0.33, 3.75, 46.63], [2.91, 4.35, 45.85], [5.08, 5.24, 45.65], [1.09, 4.4, 44.37], [5.07, 3.31, 44.21], [5.75, 6.06, 43.43], [0.32, 1.82, 43.23], [1.23, 6.0, 41.95], [0.33, 3.75, 41.79], [2.91, 4.35, 41.01], [5.08, 5.24, 40.81], [1.09, 4.4, 39.53], [5.07, 3.31, 39.37], [5.75, 6.06, 38.59], [0.32, 1.82, 38.39], [1.24, 6.0, 37.11], [0.32, 3.75, 36.96], [2.91, 4.36, 36.18], [5.07, 5.25, 36.0], [1.05, 4.37, 34.71], [5.1, 3.34, 34.46], [5.72, 6.09, 33.83], [0.36, 1.68, 33.6]], "relaxed_positions_A": [[2.15, 4.81, 7.71], [4.49, 3.45, 8.15], [2.86, 6.42, 8.14], [2.48, 3.26, 8.6], [0.74, 2.47, 8.36], [5.19, 5.12, 8.25], [5.35, 1.79, 8.89], [3.36, 1.39, 8.55], [5.73, 0.06, 8.49], [2.53, 3.65, 10.4], [5.35, 2.05, 10.76], [1.98, 6.18, 11.72], [4.55, 4.63, 12.06], [2.53, 4.52, 12.15], [2.63, 0.95, 12.37], [0.78, 3.62, 12.44], [5.43, 2.86, 12.49], [5.24, 6.21, 12.77], [3.38, 2.52, 12.93], [5.88, 1.11, 13.34], [2.69, 4.68, 14.16], [5.2, 3.28, 14.56], [3.49, 6.26, 14.73], [3.15, 2.92, 15.02], [1.44, 2.17, 15.06], [5.91, 4.86, 15.15], [6.04, 1.32, 15.36], [4.01, 1.16, 15.43], [0.35, 6.34, 15.82], [3.31, 3.71, 16.7], [5.97, 2.22, 17.1], [2.77, 6.28, 17.98], [5.27, 4.78, 18.37], [3.24, 4.61, 18.44], [3.38, 1.07, 18.64], [1.5, 3.76, 18.73], [6.14, 3.01, 18.77], [5.97, 6.36, 19.06], [4.08, 2.65, 19.24], [0.25, 1.26, 19.63], [3.4, 4.83, 20.46], [5.91, 3.43, 20.85], [4.21, 6.41, 21.03], [3.86, 3.07, 21.32], [2.16, 2.32, 21.36], [0.28, 5.01, 21.45], [0.42, 1.47, 21.66], [4.72, 1.31, 21.72], [1.07, 6.48, 22.12], [4.03, 3.86, 23.0], [0.34, 2.37, 23.39], [3.48, 6.43, 24.27], [5.99, 4.93, 24.67], [3.95, 4.76, 24.74], [4.09, 1.22, 24.94], [2.22, 3.91, 25.03], [0.51, 3.16, 25.07], [0.34, 6.51, 25.36], [4.8, 2.8, 25.54], [0.97, 1.41, 25.93], [4.12, 4.98, 26.76], [0.27, 3.58, 27.17], [4.94, 6.55, 27.34], [4.56, 3.2, 27.62], [2.9, 2.39, 27.54], [0.99, 5.16, 27.74], [1.15, 1.58, 27.93], [5.48, 1.46, 28.02], [1.81, 6.6, 28.41], [4.46, 3.95, 29.34], [1.25, 2.58, 29.63], [4.1, 0.17, 30.41], [6.43, 4.97, 31.08], [4.44, 5.16, 30.88], [4.26, 0.87, 32.24], [2.67, 4.68, 31.56], [0.93, 3.24, 31.31], [1.22, 5.98, 32.48], [5.71, 2.36, 31.74], [2.24, 2.16, 32.4], [4.82, 2.69, 56.18], [3.57, 0.69, 56.32], [6.08, 0.82, 55.44], [1.78, 2.07, 55.4], [4.13, 1.08, 53.97], [2.04, 6.69, 53.9], [2.47, 2.72, 53.11], [3.59, 5.14, 52.95], [4.33, 2.69, 51.64], [3.42, 0.42, 51.5], [6.0, 1.02, 50.73], [1.82, 1.91, 50.52], [4.17, 1.07, 49.24], [1.99, 6.67, 49.08], [2.49, 2.73, 48.3], [3.58, 5.18, 48.1], [4.31, 2.68, 46.82], [3.42, 0.42, 46.66], [6.0, 1.02, 45.88], [1.82, 1.91, 45.68], [4.17, 1.07, 44.4], [1.99, 6.67, 44.24], [2.49, 2.73, 43.46], [3.58, 5.18, 43.26], [4.31, 2.68, 41.98], [3.42, 0.42, 41.82], [6.0, 1.02, 41.04], [1.82, 1.91, 40.84], [4.17, 1.07, 39.56], [1.99, 6.67, 39.4], [2.48, 2.74, 38.61], [3.58, 5.19, 38.44], [4.31, 2.7, 37.18], [3.45, 0.44, 37.01], [6.02, 1.02, 36.18], [1.85, 1.91, 36.02], [4.19, 1.16, 34.79], [2.04, 6.64, 34.6], [2.71, 2.85, 33.89], [3.6, 5.07, 33.52], [1.74, 6.03, 56.18], [0.48, 4.03, 56.32], [3.0, 4.16, 55.44], [5.04, 5.41, 55.4], [1.05, 4.42, 53.97], [5.12, 3.35, 53.9], [5.73, 6.06, 53.11], [0.33, 1.8, 52.95], [1.25, 6.03, 51.64], [0.34, 3.76, 51.5], [2.92, 4.36, 50.73], [5.08, 5.25, 50.52], [1.09, 4.41, 49.24], [5.07, 3.33, 49.08], [5.75, 6.07, 48.3], [0.32, 1.83, 48.1], [1.23, 6.02, 46.82], [0.34, 3.76, 46.66], [2.92, 4.36, 45.88], [5.08, 5.25, 45.68], [1.09, 4.41, 44.4], [5.07, 3.33, 44.24], [5.75, 6.07, 43.46], [0.32, 1.83, 43.26], [1.23, 6.02, 41.98], [0.34, 3.76, 41.82], [2.92, 4.36, 41.04], [5.08, 5.25, 40.84], [1.09, 4.41, 39.56], [5.07, 3.33, 39.4], [5.74, 6.07, 38.6], [0.32, 1.84, 38.42], [1.25, 6.03, 37.15], [0.34, 3.77, 36.98], [2.91, 4.37, 36.21], [5.08, 5.26, 36.03], [1.05, 4.4, 34.75], [5.09, 3.38, 34.45], [5.71, 6.11, 33.83], [0.38, 1.71, 33.6]], "largest_force_eV_per_A": 0.071}, "notes_on_the_results": {"warnings": ["The slab of CuNbO₃ carries a field, by which its levels are put 0.16 eV higher at the interface than in its middle. The values are less sure for that.", "Alone, the slab of CuNbO₃ has states deep in its gap, as a face that isn't fully reconstructed does. Its bare levels, the dipole and the work may therefore be far from a real surface's, and so may the line-up where the crystals hardly bond.", "Alone, the slab of RuSi has states deep in its gap, as a face that isn't fully reconstructed does. Its bare levels, the dipole and the work may therefore be far from a real surface's, and so may the line-up where the crystals hardly bond.", "The joined cell has next to no gap in r²SCAN, so the offsets depend on how the states there are filled.", "The joined cell has rearranged, moving an atom of Cu in CuNbO₃ by 1.2 Å, and another search could end elsewhere."]}, "run_times": ["structure search with the learned potential PET-MAD and D3 (160 atoms): 451 s on 16 vCPUs (AMD EPYC).", "r²SCAN+rVV10 potentials and edges of a bulk crystal in our DFT code, 2 runs (8 to 20 atoms): 6 to 20 s each on 16 vCPUs (AMD EPYC, Intel Xeon).", "HSE06 band edges of a bulk crystal in our DFT code (20 atoms): 8 s on 60 vCPUs (AMD EPYC).", "HSE06 band edges of a bulk crystal in our DFT code (8 atoms): 9 s on 16 vCPUs (AMD EPYC).", "r²SCAN+rVV10 relaxation of a slab in our DFT code, 5 runs (80 to 160 atoms): 112 to 1,770 s each on 16 vCPUs (AMD EPYC, Intel Xeon).", "r²SCAN+rVV10 single point of a slab in our DFT code, 5 runs (80 to 160 atoms): 46 to 405 s each on 16 vCPUs (AMD EPYC, Intel Xeon)."]}